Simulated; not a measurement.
{"material": "amorphous Mg₅₅Si₃₆Ti₉ oxide", "family": "silicate, aluminate and oxynitride glasses", "design": {"Al": 0, "Mg": 55, "Sr": 0, "La": 0, "Y": 0, "Sc": 0, "Ta": 0, "Ti": 9, "nitrogen": 0}, "nominal_atomic_percent": {"Mg": 22.45, "Si": 14.69, "Ti": 3.67, "O": 59.18}, "method": "One small cell of this glass, which a learned potential quenched from the melt. r²SCAN in the DFT code relaxed the atoms without spin, in a cell whose volume the potential had set, and HSE06 was run on the result. A gap lies between a cell's highest filled and lowest empty levels at Γ, so tail and defect states count. The formation energy is from the elements' crystals and O₂ and N₂ molecules, with no correction. The quench is many orders of magnitude faster than any real melt's, and the glass has no hydrogen or pores, so a deposited film may be denser or lighter. This composition may crystallise or unmix when it is really melted.", "check_against_measurements": "None of these values has been checked against measurements.", "atoms_in_the_cell": {"Mg": 18, "O": 48, "Si": 12, "Ti": 3}, "shows_crystalline_order": false, "formation_energy_ev_per_atom": -2.95, "r2scan_gap_ev": 2.986, "hse06_gap_ev": 4.378, "relaxation": {"converged": true, "steps": 7, "energy_change_ev": -0.155, "largest_force_left_ev_per_angstrom": 0.021}, "structure_from_the_learned_potential": {"cubic_cell_side_angstrom": 9.987, "positions_angstrom": {"Mg": [[5.313, 9.551, 9.273], [0.828, 0.374, 7.01], [5.334, 8.94, 2.792], [8.967, 7.054, 7.534], [2.552, 4.197, 7.077], [5.031, 2.019, 1.432], [8.033, 5.084, 5.303], [4.709, 6.883, 0.296], [4.997, 4.111, 8.99], [9.923, 5.101, 2.554], [6.15, 5.131, 2.477], [1.748, 0.093, 3.817], [8.706, 8.624, 3.253], [2.738, 4.345, 3.592], [3.835, 9.688, 6.16], [7.384, 2.013, 3.817], [2.171, 9.849, 0.47], [7.669, 8.497, 0.155]], "O": [[3.429, 5.398, 9.491], [3.409, 0.976, 4.762], [6.111, 5.36, 0.204], [5.515, 4.782, 7.014], [6.933, 8.408, 3.967], [3.577, 2.955, 8.235], [3.261, 6.395, 6.86], [4.33, 6.168, 2.308], [1.047, 4.411, 8.787], [0.729, 6.8, 6.228], [8.331, 4.014, 9.75], [3.853, 0.999, 0.237], [8.848, 1.755, 7.617], [9.074, 9.034, 1.319], [8.774, 1.695, 0.703], [6.172, 5.01, 4.503], [5.098, 8.272, 5.782], [5.861, 8.523, 0.956], [2.916, 8.032, 0.671], [7.238, 9.936, 6.164], [8.642, 3.171, 4.837], [3.326, 8.696, 3.238], [1.881, 6.219, 3.818], [1.381, 6.953, 8.661], [4.003, 2.942, 2.902], [7.196, 9.865, 8.815], [2.185, 8.858, 6.746], [3.611, 4.191, 5.344], [6.149, 2.515, 9.825], [5.542, 0.939, 3.109], [1.354, 5.757, 1.206], [0.911, 3.587, 3.637], [0.808, 3.469, 6.372], [5.15, 7.633, 8.476], [7.001, 3.156, 2.113], [1.069, 0.634, 1.903], [7.218, 7.169, 6.391], [0.504, 8.459, 4.085], [8.241, 6.785, 9.339], [5.596, 2.569, 5.101], [4.367, 0.476, 7.803], [8.676, 4.955, 7.187], [8.652, 0.697, 3.16], [0.687, 1.238, 5.141], [9.267, 6.159, 4.166], [1.833, 0.886, 8.668], [9.334, 9.121, 7.49], [8.123, 5.666, 1.799]], "Si": [[8.129, 0.244, 7.571], [7.553, 2.777, 0.609], [1.978, 7.341, 7.189], [9.43, 0.595, 1.745], [7.745, 5.545, 0.226], [5.21, 4.149, 5.495], [6.724, 8.499, 5.553], [3.379, 1.424, 8.663], [4.514, 1.854, 4.022], [0.633, 6.942, 4.589], [1.826, 5.63, 9.627], [0.255, 2.795, 4.923]], "Ti": [[9.545, 3.605, 7.852], [2.835, 7.209, 2.314], [5.158, 6.752, 7.0]]}}, "structure_relaxed_by_dft": {"cubic_cell_side_angstrom": 9.987, "positions_angstrom": {"Mg": [[5.312, 9.566, 9.258], [0.825, 0.369, 7.007], [5.369, 8.941, 2.763], [8.978, 7.063, 7.548], [2.562, 4.169, 7.082], [5.006, 2.008, 1.421], [8.025, 5.106, 5.305], [4.674, 6.869, 0.336], [5.022, 4.102, 8.996], [9.901, 5.101, 2.522], [6.177, 5.138, 2.498], [1.715, 0.134, 3.807], [8.717, 8.642, 3.25], [2.701, 4.322, 3.597], [3.828, 9.69, 6.112], [7.38, 2.019, 3.836], [2.135, 9.849, 0.459], [7.672, 8.506, 0.147]], "O": [[3.425, 5.387, 9.518], [3.388, 1.02, 4.753], [6.089, 5.359, 0.246], [5.52, 4.775, 7.022], [6.931, 8.394, 3.944], [3.599, 2.946, 8.238], [3.27, 6.396, 6.844], [4.373, 6.233, 2.334], [1.073, 4.404, 8.739], [0.719, 6.785, 6.22], [8.33, 4.048, 9.797], [3.863, 0.956, 0.212], [8.874, 1.724, 7.605], [9.057, 9.061, 1.322], [8.742, 1.7, 0.715], [6.159, 5.026, 4.522], [5.131, 8.282, 5.808], [5.847, 8.521, 0.916], [2.899, 8.031, 0.766], [7.285, 9.917, 6.122], [8.619, 3.179, 4.87], [3.381, 8.73, 3.31], [1.88, 6.202, 3.804], [1.402, 6.952, 8.652], [4.001, 2.957, 2.894], [7.187, 9.852, 8.786], [2.189, 8.851, 6.727], [3.606, 4.18, 5.344], [6.146, 2.532, 9.857], [5.533, 0.938, 3.1], [1.282, 5.684, 1.168], [0.88, 3.574, 3.631], [0.808, 3.463, 6.361], [5.166, 7.558, 8.472], [7.014, 3.18, 2.151], [1.052, 0.647, 1.903], [7.261, 7.154, 6.359], [0.529, 8.447, 4.057], [8.209, 6.781, 9.326], [5.605, 2.573, 5.079], [4.361, 0.456, 7.77], [8.69, 4.933, 7.2], [8.661, 0.72, 3.177], [0.669, 1.241, 5.146], [9.271, 6.148, 4.169], [1.838, 0.899, 8.647], [9.341, 9.106, 7.494], [8.088, 5.733, 1.815]], "Si": [[8.139, 0.226, 7.551], [7.548, 2.805, 0.643], [1.977, 7.333, 7.167], [9.413, 0.612, 1.753], [7.716, 5.564, 0.247], [5.207, 4.146, 5.501], [6.749, 8.48, 5.536], [3.388, 1.406, 8.648], [4.512, 1.861, 4.005], [0.637, 6.927, 4.573], [1.824, 5.618, 9.633], [0.225, 2.789, 4.915]], "Ti": [[9.583, 3.599, 7.841], [2.89, 7.264, 2.414], [5.164, 6.748, 6.984]]}}, "run_times": ["a learned potential's quench at 7 K/ps in LAMMPS, 4 melts to a run, 4 runs (399 to 402 atoms): 4,140 to 4,355 s each on 4 vCPUs (AMD EPYC).", "a learned potential's quench of 6 small cells in LAMMPS (81 atoms): 371 s on 4 vCPUs (AMD EPYC).", "r²SCAN relaxation, 6 runs (78 to 81 atoms): 35 to 51 s each on 16 vCPUs (Intel Xeon).", "r²SCAN single point, 6 runs (78 to 81 atoms): 6 to 14 s each on 16 vCPUs (Intel Xeon).", "HSE06 single point, 6 runs (78 to 81 atoms): 21 to 29 s each on 16 vCPUs (Intel Xeon)."]}